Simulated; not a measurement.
{"property": "segregation of a dopant, solute or vacancy to a planar fault", "host": "AlAs", "host_structure": "zinc-blende", "fault": "antiphase boundary on (1 1 0)", "guest": "N on a site of As, neutral", "series": ["Guests on sites of As at the antiphase boundary on (1 1 0) in zinc-blende AlAs"], "definition": "A segregation energy is that of the cell with the guest at a site, less that with it at the reference, 9.1 Å from the fault's middle. A negative one means that the fault binds the guest. The two elements change places across the boundary, so that as built like atoms bond, as many of each. As the clean fault relaxed, its two sides moved 0.4 Å sideways from the ideal structure's. The record is for this charge alone, which needn't be the stable one.", "method": "r²SCAN, with plane waves and PAW, in a fixed periodic cell of 216 sites, in which the faults lie 18 Å apart and the guest 11.4 Å from its images. The learned potential PET-MAD, which knows no charge, relaxed 20 starts, with the guest or its neighbours pushed off each site. r²SCAN relaxed every atom, from each ideal site, shaken and without symmetry. The plane waves faded out smoothly about a cutoff of 510 eV, with Gaussian smearing of 0.01 eV, and energies are taken to zero width. The k-mesh was 2×2×1, shifted off Γ. The DFT code's search for lower electronic states ran on each final structure, and included magnetic ones. HSE06 and PBEsol repeated the main sites as single points on r²SCAN's structures, at 480 and 480 eV. The structures were scaled by 0.999 for PBEsol, which brings the pure host to that functional's own volume. There is no spin–orbit coupling, and no vibration or temperature. Neighbours are listed out to 3.00 Å, or to 1.22 times the nearest one's distance if that is more.", "known_errors": "No segregation energy has been checked against a measurement. Wider or longer cells moved ten guests' energies by 0.003 eV (3%) on average, and at most by 0.019. A search with about three times the starts, and harder shakes, changed one of 32 cases drawn at random by over 0.01 eV: an interstitial H, by 0.08. None of those guests had a lone pair.", "doubts": ["Some of these results are doubtful; see the notes after them."], "segregation_energy_on_the_site_nearest_the_fault's_middle_eV": {"r2SCAN": 0.632, "HSE06": 0.619, "PBEsol": 0.569}, "agreement": "The methods agree on the sign. They span 0.063, or 10% of their mean size.", "lowest_site_near_the_fault": {"height_ang": -3.09, "segregation_energy_eV": {"r2SCAN": -0.328, "HSE06": -0.325, "PBEsol": -0.319}}, "sites": [{"height_ang": -1.08, "segregation_energy_eV": {"r2SCAN": 0.632, "HSE06": 0.619, "PBEsol": 0.569}, "r2SCAN": {"without_the_guest": {"neighbours_ang": "1 As at 2.462, 2 Al at 2.484, 1 Al at 2.492"}, "neighbours_ang": "1 Al at 1.997, 2 Al at 2.015, 1 As at 2.096", "move_off_the_site_ang": 0.06, "gap_on_a_mesh_that_misses_the_band_edges_eV": 1.11}}, {"height_ang": -3.09, "segregation_energy_eV": {"r2SCAN": -0.328, "HSE06": -0.325, "PBEsol": -0.319}, "r2SCAN": {"without_the_guest": {"neighbours_ang": "1 Al at 2.444, 2 Al at 2.451, 1 Al at 2.462"}, "neighbours_ang": "1 Al at 1.987, 2 Al at 2.010, 1 Al at 2.027", "move_off_the_site_ang": 0.03, "gap_on_a_mesh_that_misses_the_band_edges_eV": 1.51}}, {"height_ang": -5.05, "segregation_energy_eV": {"r2SCAN": -0.016}, "r2SCAN": {"without_the_guest": {"neighbours_ang": "2 Al at 2.458, 2 Al at 2.470"}, "neighbours_ang": "2 Al at 2.023, 2 Al at 2.028", "move_off_the_site_ang": 0.03, "gap_on_a_mesh_that_misses_the_band_edges_eV": 1.45}}, {"height_ang": -7.09, "segregation_energy_eV": {"r2SCAN": -0.115}, "r2SCAN": {"without_the_guest": {"neighbours_ang": "2 Al at 2.454, 2 Al at 2.458"}, "neighbours_ang": "2 Al at 2.013, 2 Al at 2.034", "move_off_the_site_ang": 0.01, "gap_on_a_mesh_that_misses_the_band_edges_eV": 1.55}}, {"height_ang": 9.09, "role": "the reference", "stands_at_eV": 0.0, "r2SCAN": {"without_the_guest": {"neighbours_ang": "2 Al at 2.460, 2 Al at 2.465"}, "neighbours_ang": "2 Al at 2.022, 2 Al at 2.034", "move_off_the_site_ang": 0.01, "gap_on_a_mesh_that_misses_the_band_edges_eV": 1.49}}], "relaxation_volume_at_the_reference_from_the_cell's_pressure_r2SCAN_ang3": -34.0, "clean_fault_r2SCAN": {"energy_mJ_per_m2": 978, "expansion_along_the_normal_ang": 0.1, "volume_for_each_site_ang3": 23.02}, "perfect_crystal_r2SCAN": {"space_group": "F-43m (216)", "unstrained_cell_to_which_the_indices_refer": {"a_ang": 5.679, "b_ang": 5.679, "c_ang": 5.679, "alpha": 90.0, "beta": 90.0, "gamma": 90.0}, "bulk_modulus_at_fixed_shape_and_sites_GPa": 76, "unstrained_gap_eV": 1.81}, "structures_r2SCAN": {"about": "The atoms are those nearest the guest, in Å from it, with z along the fault's normal.", "cell_ang": [[0.0, 11.358, 0.0], [-12.047, 0.0, 0.0], [0.0, 0.0, 36.341]], "at_a_height_of_-1.08_ang": ["N 0.000 0.000 0.000", "Al 0.000 1.230 -1.573", "Al -1.610 -1.203 0.147", "Al 1.610 -1.202 0.147", "As 0.000 0.983 1.851", "As 0.000 0.057 -3.797", "As -1.966 -2.675 -1.867", "As 1.966 -2.675 -1.867", "Al -2.005 2.573 2.036", "Al 2.005 2.573 2.036", "As -1.935 2.798 -1.886", "As 1.935 2.798 -1.886", "As 3.906 -0.057 0.067", "As -3.906 -0.057 0.067", "Al 0.000 -0.404 4.041", "Al 1.901 -2.946 2.049", "Al -1.902 -2.946 2.049"], "at_the_reference": ["N 0.000 0.000 0.000", "Al 0.000 -1.169 -1.650", "Al 0.000 -1.169 1.650", "Al -1.666 1.166 0.000", "Al 1.666 1.166 0.000", "As -1.940 -2.737 -1.928", "As -1.940 -2.737 1.928", "As 1.940 -2.737 -1.928", "As 1.940 -2.737 1.928", "As -1.948 2.745 -1.918", "As -1.948 2.745 1.918", "As 1.949 2.745 -1.918", "As 1.949 2.745 1.918", "As 0.000 -0.002 -3.882", "As 0.000 -0.002 3.882", "As 3.928 0.017 0.000", "As -3.928 0.016 0.000"]}, "notes_on_the_results": {"doubts": ["The two farthest sites differ by 0.115 eV, or 18% of the largest energy near the fault, so the reference is that uncertain."]}, "run_times": ["r²SCAN relaxation of the perfect crystal, in the DFT code (2 atoms): 7 s on 8 vCPUs (AMD EPYC).", "a search of a boundary's structures on the learned potential PET-MAD (36 atoms): 32 s on 16 vCPUs (AMD EPYC).", "r²SCAN relaxation of a fault, with single points of it and of the perfect crystal, in the DFT code (36 atoms): 266 s on 16 vCPUs (AMD EPYC).", "a search of a guest's sites and forms on the learned potential PET-MAD (216 atoms): 153 s on 16 vCPUs (AMD EPYC).", "r²SCAN runs of the wide cell without a guest, in the DFT code, 2 runs (216 atoms): 44 to 139 s each on 16 vCPUs (AMD EPYC, AMD EPYC 9755).", "r²SCAN relaxation and single point of a guest at one site, in the DFT code, 5 runs (216 atoms): 581 to 1,018 s each on 16 vCPUs (AMD EPYC, Intel Xeon).", "HSE06 single points on r²SCAN's structures, in the DFT code (216 atoms): 114 s on one H100.", "PBEsol search for the perfect crystal's volume, in the DFT code (2 atoms): 4 s on 8 vCPUs (AMD EPYC).", "PBEsol single points on r²SCAN's structures, in the DFT code, 3 runs (216 atoms): 322 to 565 s each on 16 vCPUs (AMD EPYC, AMD EPYC 9755, Intel Xeon)."]}